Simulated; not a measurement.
{"property": "energy of slip along a plane", "host": "GaN", "host_structure": "wurtzite", "slip": "slip by 1/3[-1 2 -1 0] on (1 0 -1 0)", "condition": "2×10²⁰ free electrons per cm³", "series": ["The slip by 1/3[-1 2 -1 0] on (1 0 -1 0) in wurtzite GaN, by free carriers"], "definition": "It's the generalised stacking-fault energy: the excess over the perfect crystal, for each unit of area, as the crystal above a plane slips on that below. Its highest value is the unstable fault energy, and isn't a dislocation's Peierls barrier. On the straight path the atoms and the cell relax only along the normal. Its second half mirrors its first. No atom relaxes along the vector, and the plane keeps its smallest cell, so a lower route may exist. Where the plane has unlike gaps between its layers of atoms, the curve is for one of them, which the structure shows. The carriers have a uniform background of opposite charge in place of dopants, in the neutral crystal's lattice. The smearing weakens their binding, and a deep level can draw only on the carriers of this short cell.", "method": "r²SCAN, with plane waves and PAW, in a leaning periodic cell of 32 atoms with no vacuum, and one slip plane in its 22 Å. The learned potential PET-MAD mapped 121 shifts, up to 1.1 Å to either side of the straight path, in the unstrained neutral crystal. It found no route over 4% lower, and r²SCAN's top fell by under 2% when it was shaken and freed sideways. The plane waves faded out smoothly about a cutoff of 510 eV, with Gaussian smearing of 0.1 eV, and energies are taken to zero width. It was relaxed on 12×7×1 k-points, and its energy is on 25×16×2 (generalised). The DFT code's search for lower electronic states ran on each final structure, and included magnetic ones. HSE06, PBEsol and LDA repeated the highest points as single points on r²SCAN's structures, at 480, 480 and 480 eV. The structures were scaled by 1.000 for PBEsol and 0.991 for LDA, which brings the pure host to that functional's own volume. HSE06 took the coarser mesh, and its energies add r²SCAN's change from that to the finer one. There is no spin–orbit coupling, and no vibration or temperature. Neighbours are listed out to 2.37 Å, or to 1.22 times the nearest one's distance if that is more.", "known_errors": "The energy of slip hasn't been checked against measurements. Cells half as long again moved six curves' tops by 0.3% on average. A search on a wider grid, with about four times the points, found no lower unbroken path for any of 20 curves drawn at random. The effect of strain or of carriers hasn't been checked against measurements.", "geometry_r2SCAN": {"vector_in_the_printed_cells_ang": [-3.184, 0.0, 0.0], "its_length_ang": 3.184, "gap_between_the_atomic_planes_ang": 1.838}, "straight_path": {"highest_energy_mJ_per_m2": {"r2SCAN": 2519, "HSE06": 2576, "PBEsol": 2352, "LDA": 2484}, "agreement": "The methods agree on the sign. They span 224, or 9% of their mean size.", "its_share_of_the_vector": 0.5, "steepest_slope_r2SCAN_GPa": 25.97, "curve_r2SCAN": {"share_of_the_vector": [0.083, 0.167, 0.25, 0.333, 0.417, 0.5], "energy_mJ_per_m2": [129, 510, 1101, 1779, 2320, 2519], "restoring_stress_GPa": [9.72, 18.75, 25.06, 24.61, 14.73, 0.0], "expansion_along_the_normal_ang": [0.0, 0.02, 0.05, 0.1, 0.15, 0.18], "shortest_distance_across_the_plane_ang": ["Ga–N 1.96", "N–Ga 2.00", "N–Ga 2.07", "N–Ga 2.20", "Ga–N 2.39", "Ga–N 2.57"]}, "at_the_highest_point_r2SCAN": {"on_the_coarser_mesh_mJ_per_m2": 2519, "nearest_inequivalent_atoms": [{"element": "N", "height_ang": -1.98, "neighbours_ang": "1 Ga at 1.940, 1 Ga at 1.954, 2 Ga at 1.961", "bader_charge_e": -1.63}, {"element": "N", "height_ang": -0.96, "neighbours_ang": "1 Ga at 1.955, 2 Ga at 1.979", "bader_charge_e": -1.64}, {"element": "N", "height_ang": 0.88, "neighbours_ang": "1 Ga at 1.955, 2 Ga at 1.979", "bader_charge_e": -1.64}, {"element": "Ga", "height_ang": 0.96, "neighbours_ang": "1 N at 1.955, 2 N at 1.961", "bader_charge_e": 1.62}, {"element": "Ga", "height_ang": 1.87, "neighbours_ang": "1 N at 1.954, 1 N at 1.960, 2 N at 1.979", "bader_charge_e": 1.63}, {"element": "N", "height_ang": 1.91, "neighbours_ang": "1 Ga at 1.940, 1 Ga at 1.954, 2 Ga at 1.961", "bader_charge_e": -1.63}], "cell_ang": [[3.184, 0.0, 0.0], [0.0, 5.184, 0.0], [-1.592, 0.0, 22.238]], "atoms_ang": ["Ga 0.000 5.184 0.830", "N 0.000 3.230 0.827", "Ga 1.592 2.592 1.746", "N 1.592 0.638 1.749", "Ga 1.592 5.184 3.589", "N 1.592 3.230 3.581", "Ga 0.000 2.592 4.501", "N 0.000 0.638 4.507", "Ga 0.000 5.184 6.351", "N 0.000 3.230 6.334", "Ga 1.592 2.592 7.251", "N 1.592 0.638 7.269", "Ga 1.592 5.184 9.122", "N 1.592 3.230 9.083", "Ga 0.000 2.592 10.033", "N 0.000 0.638 10.110", "Ga 1.592 5.184 12.024", "N 1.592 3.230 11.947", "Ga 0.000 2.592 12.935", "N 0.000 0.638 12.974", "Ga 0.000 5.184 14.806", "N 0.000 3.230 14.788", "Ga 1.592 2.592 15.706", "N 1.592 0.638 15.723", "Ga 1.592 5.184 17.557", "N 1.592 3.230 17.550", "Ga 0.000 2.592 18.468", "N 0.000 0.638 18.476", "Ga 0.000 5.184 20.311", "N 0.000 3.230 20.308", "Ga 1.592 2.592 21.227", "N 1.592 0.638 21.231"]}}, "perfect_crystal_r2SCAN": {"space_group": "P6_3mc (186)", "unstrained_cell_to_which_the_indices_refer": {"a_ang": 3.184, "b_ang": 3.184, "c_ang": 5.184, "alpha": 90.0, "beta": 90.0, "gamma": 120.0}, "bulk_modulus_at_fixed_shape_and_sites_GPa": 197, "unstrained_gap_eV": 2.37, "atoms": [{"element": "Ga", "neighbours_ang": "3 N at 1.946, 1 N at 1.953", "bader_charge_e": 1.66}, {"element": "N", "neighbours_ang": "3 Ga at 1.946, 1 Ga at 1.953", "bader_charge_e": -1.67}]}, "run_times": ["r²SCAN relaxation of the perfect crystal, in the DFT code (4 atoms): 12 s on 8 vCPUs (AMD EPYC).", "a search of paths of slip on the learned potential PET-MAD (20 atoms): 25 s on 16 vCPUs (AMD EPYC).", "r²SCAN single points of the perfect crystal, in the DFT code (32 atoms): 260 s on 8 vCPUs (AMD EPYC).", "r²SCAN relaxations and single points along a slip, in the DFT code, 7 runs (32 atoms): 196 to 269 s each on 16 vCPUs (AMD EPYC).", "HSE06 single points on r²SCAN's structures, in the DFT code (32 atoms): 403 s on 16 vCPUs (AMD EPYC).", "PBEsol search for the perfect crystal's volume, in the DFT code (4 atoms): 4 s on 8 vCPUs (AMD EPYC).", "PBEsol single points on r²SCAN's structures, in the DFT code (32 atoms): 149 s on 16 vCPUs (AMD EPYC).", "LDA search for the perfect crystal's volume, in the DFT code (4 atoms): 4 s on 8 vCPUs (AMD EPYC).", "LDA single points on r²SCAN's structures, in the DFT code (32 atoms): 132 s on 16 vCPUs (AMD EPYC)."]}